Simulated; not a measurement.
{"material": "Pm-3m TiTc(100) on Cm B₄C(010)", "family": "metals on semiconductors and insulators", "design": {"substrate": "B4C", "film": "TiTc", "fit": 1}, "method": "One abrupt interface between two stoichiometric slabs in vacuum, at 0 K, with the film strained to the substrate. Indices are on the axes of each space group's standard setting. Each crystal was relaxed beforehand in r²SCAN+rVV10 in VASP. The learned potential PET-MAD ranked its faces and endings, and with D3 chose the arrangement, and but for magnetic metals and some other magnets set the film's thinning and inner displacements and each slab's far face, which DFT holds as they are. r²SCAN+rVV10 in our DFT code (PAW, 480 eV, dipole correction) relaxed up to 6 Å on each side of the interface, and the same atoms of each slab alone, for up to three pairs of endings. The values are those of the pair whose joined cell has the lowest energy in that DFT, once their unlike far faces are allowed for. The joined cells have the same atoms, and what one far face costs more than another is taken from single points of the same method, on slabs as wide as one repeat of the ending, which have those far faces, as the potential relaxed them, under the same top. Band edges are those of the unstrained bulk crystals in HSE06, plus any spin–orbit shift, lined up by the atoms' potentials in each slab's middle, and followed to the interface along any field there.", "check_against_measurements": {"summary": "The barriers were compared with published measurements on 249 pairs, whatever face was measured and with a pair's two barriers related by its measured gap, and were 0.45 eV off for electrons and 0.53 for holes (root mean square), with the largest misses on wide gaps. Their differences between two substrates under one metal beat predicting none, though for electrons only narrowly without the gaps of over 5 eV, but those between two metals on one substrate didn't: they were 0.44 eV off against 0.38, though 70% of those measured at 0.2 eV or more had the right sign. The works were compared with those of 62 pairs, mostly from liquid drops on ceramics or glass and then raised by 28% (the median by which the solid metals' calculated surface energies exceed their liquids' measured surface tensions), and were 0.76 J/m² too high on average, most of all on nitrides, SiC and diamond, and their differences were worse than predicting none (1.04 against 0.54 J/m²). The dipole is unchecked. Where two metals' barriers were calculated to differ by 0.65 eV or more, the measured difference was typically a third of that, so a ranking of metals is the calculation's, and may not hold in real contacts. The 25 electron barriers that were calculated at 0.6 eV or less, with 1.5 eV or more for holes, were 0.5 eV too low on average. About a fifth of the library was added after this comparison: most of its magnets, ordered alloys and semimetals, every crystal of over 24 atoms, and those with Pr, Nd or a noble gas. Eleven electron barriers with those metals, seven of them Cr's, were then 0.77 eV off, or 0.43 without Cr on BN, which was 2.2 eV too low. Three more were stopped unfinished.", "properties": {"electron barrier": {"bar": "missed, with an error in a change of substrate of 0.63 eV, against a bar of 0.40 and 1.31 for predicting no change", "least_change_taken_as_resolved": "0.65 eV"}, "hole barrier": {"bar": "missed, with an error in a change of substrate of 0.80 eV, against a bar of 0.40 and 1.71 for predicting no change", "least_change_taken_as_resolved": "0.8 eV"}}, "failed": {"a barrier's change between two metals on one substrate": "an error of 0.44 eV, against a bar of 0.40 and 0.38 for predicting no change", "work of separation": "an error in a change of 1.04 J/m², against a bar of 0.45 and 0.54 for predicting no change"}}, "known_limit": "Against measurements of liquid metals on crystals with a gap, this method's works of separation did worse than predicting no change. They are those of ideal, clean faces, and can be many times the measured ones, above all on diamond, SiC and nitrides.", "warnings": ["B₄C is a small ordered cell, which stands for a crystal whose mixed atoms are usually disordered. Its gap and band edges may differ from a random one's by a few tenths of an eV.", "Real boron carbide's gap is much narrower than any ordered cell's.", "Nothing tests how far the two crystals would react in time, or whether this interface could be grown. Other faces, endings or oxygen contents can give very different values."], "caution": "Some of these results are doubtful; see the notes after them.", "substrate": {"formula": "B4C", "space_group": "Cm", "lattice_lengths_A": [8.747, 5.592, 5.041], "face": "(010)", "cells_in_the_ending": 1, "outer_planes_before_relaxing": "B, B₂ at 0.5 Å, B at 1.0 Å, B₄C₃ at 1.9 Å (the cut goes through a plane of B₂, and leaves it partly filled, with B)", "on_the_relaxed_bare_face": "each element's outermost atom lies at a depth of 0.0 Å for B and 1.5 Å for C", "hse06_gap_eV": 3.78, "r2scan_rvv10_gap_without_spin_orbit_coupling_eV": 3.19, "spin_orbit_coupling_included": false, "bare_ionisation_energy_eV": 6.12, "bare_electron_affinity_eV": 2.33}, "film": {"formula": "TiTc", "space_group": "Pm-3m", "lattice_lengths_A": [3.088, 3.088, 3.088], "face": "(100)", "cells_in_the_ending": 1, "outer_planes_before_relaxing": "Tc, Ti at 1.5 Å", "on_the_relaxed_bare_face": "each element's outermost atom lies at a depth of 0.0 Å for Tc and 1.5 Å for Ti", "note": "The lattice lengths are the unstrained crystal's, and the bare levels the strained film's.", "bare_work_function_eV": 4.16}, "fit": "8 cells of TiTc(100) on 2 of B₄C(010), with [01-1] along [100], in 77.3 Å² and 244 atoms; the film is strained by +3.5% and −2.1% in the plane and −0.2% along its normal", "values": {"electron_barrier_eV": 2.35, "hole_barrier_eV": 1.43, "work_of_separation_J_per_m2": 5.21, "shortest_distance_across_A": 2.07, "interface_dipole_eV": -0.52}, "standard_errors": {}, "definitions": {"electron_barrier_eV": "The substrate's conduction edge less the Fermi level.", "hole_barrier_eV": "The Fermi level less the substrate's valence edge.", "work_of_separation_J_per_m2": "The energy to part the interface into two relaxed slabs, with the film still strained.", "shortest_distance_across_A": "The shortest distance between an atom of the substrate and one of the film.", "interface_dipole_eV": "How far joining raises the film's levels against the substrate's, from where a common vacuum level puts them."}, "search": ["the learned potential PET-MAD, with D3's dispersion, relaxed 32 placings of 4 pairs of endings, and has a work of separation of 5.89 J/m² for this one", "B₄C ends, before relaxing and in one cell of its face, in B, B₂ at 0.5 Å, B at 1.0 Å, B₄C₃ at 1.9 Å (the cut goes through a plane of B₂, and leaves it partly filled, with B)", "TiTc ends, before relaxing and in one cell of its face, in Tc, Ti at 1.5 Å"], "other_endings": null, "bonding": "shortest distance across 2.07 Å (Tc–B, the film's atom first); contacts within 1.17 times their covalent radii and 0.7 Å of both atoms' shortest: Tc–B 49.2 per nm² at 2.07–2.66 Å, Ti–B 5.2 per nm² at 2.11–2.37 Å, Tc–C 6.5 per nm² at 2.20–2.39 Å", "structure": {"cell_A": [[-4.211, 7.666, 0.0], [-5.872, -7.666, 0.0], [0.0, 0.0, 43.2]], "symbols": "B B B B B B B B C C C B B B B B B B B B B B B C C C B B B B B B B B B B B B C C C B B B B B B B B B B B B C C C B B B B B B B B B B B B C C C B B B B B B B B B B B B C C C B B B B B B B B B B B B C C C B B B B B B B B B B B B C C C B B B B B B B B B B B B C C C B B B B B B B B B B B B C C C B B B B B B B B B B B B C C C B B B B B B B B B B B B C C C B B B B Ti Tc Ti Tc Ti Tc Ti Tc Ti Tc Ti Tc Ti Tc Ti Tc Ti Tc Ti Tc Ti Tc Ti Tc Ti Tc Ti Tc Ti Tc Ti Tc Ti Tc Ti Tc Ti Tc Ti Tc Ti Tc Ti Tc Ti Tc Ti Tc Ti Tc Ti Tc Ti Tc Ti Tc Ti Tc Ti Tc Ti Tc Ti Tc", "substrate_atoms": 180, "positions_from_the_learned_potential_A": [[-3.11, 0.16, 7.49], [-3.4, 1.67, 7.74], [-9.61, 0.52, 8.12], [-7.97, -1.32, 8.23], [-8.01, -3.77, 9.04], [-5.48, -2.45, 9.15], [-6.44, -1.01, 9.03], [-2.0, 1.21, 8.58], [-2.99, 5.29, 9.04], [-0.73, 0.47, 8.98], [-2.81, 2.49, 8.88], [-7.95, -1.13, 9.98], [-6.48, -3.64, 9.91], [-5.86, -6.65, 10.33], [-3.48, 1.95, 10.32], [-6.48, -1.93, 10.5], [-7.95, -2.82, 10.49], [-3.51, 0.2, 10.87], [-5.86, -4.94, 10.85], [-5.05, 0.01, 11.78], [-2.5, 1.42, 11.76], [-3.47, 2.93, 11.78], [-3.88, 5.31, 11.82], [-0.86, 1.49, 11.76], [-2.81, 4.37, 11.82], [-5.76, -1.38, 11.81], [-5.84, -4.93, 12.68], [-3.51, 0.19, 12.69], [-7.94, -2.82, 13.14], [-6.44, -1.91, 13.15], [-3.51, 1.92, 13.2], [-5.83, -6.65, 13.21], [-6.45, -3.64, 13.67], [-7.95, -1.1, 13.67], [-2.11, 3.83, 14.57], [-5.44, -2.41, 14.57], [-6.41, -0.89, 14.57], [-1.78, 1.49, 14.57], [-2.96, 5.34, 14.57], [-0.69, 0.56, 14.57], [-2.85, 2.44, 14.57], [-7.95, -1.1, 15.47], [-6.45, -3.64, 15.48], [-5.83, -6.65, 15.93], [-3.51, 1.92, 15.95], [-6.44, -1.91, 16.0], [-7.94, -2.82, 16.01], [-3.51, 0.19, 16.46], [-5.84, -4.93, 16.47], [-5.04, -0.0, 17.37], [-2.51, 1.42, 17.37], [-3.47, 2.94, 17.37], [-3.89, 5.32, 17.37], [-0.86, 1.51, 17.37], [-2.8, 4.39, 17.37], [-5.78, -1.4, 17.37], [-5.84, -4.93, 18.27], [-3.51, 0.19, 18.28], [-7.94, -2.82, 18.73], [-6.44, -1.91, 18.74], [-3.51, 1.92, 18.79], [-5.83, -6.65, 18.81], [-6.45, -3.64, 19.26], [-7.95, -1.1, 19.27], [-2.11, 3.83, 20.17], [-5.44, -2.41, 20.18], [-6.41, -0.91, 20.17], [-1.79, 1.45, 20.15], [-2.96, 5.31, 20.18], [-0.7, 0.52, 20.11], [-2.84, 2.42, 20.2], [-7.95, -1.14, 21.06], [-6.44, -3.64, 21.06], [-5.83, -6.69, 21.42], [-3.51, 1.9, 21.59], [-6.44, -1.91, 21.62], [-7.94, -2.83, 21.62], [-3.47, 0.18, 22.2], [-5.85, -4.99, 21.89], [-5.0, -0.05, 23.12], [-2.44, 1.48, 22.96], [-3.59, 3.02, 23.06], [-4.09, 5.18, 23.52], [-0.86, 1.5, 22.74], [-2.83, 4.4, 22.94], [-5.79, -1.4, 22.97], [-5.9, -5.19, 23.65], [-8.47, -2.55, 24.4], [-8.48, 0.23, 23.76], [-5.7, -3.86, 24.68], [-8.15, 0.16, 7.49], [-8.44, 1.67, 7.74], [-4.57, 0.52, 8.12], [-2.93, -1.32, 8.23], [-2.97, -3.77, 9.04], [-4.65, 5.21, 9.15], [-1.4, -1.01, 9.03], [-7.04, 1.21, 8.58], [-3.82, -2.38, 9.04], [-5.77, 0.47, 8.98], [-7.85, 2.49, 8.88], [-2.91, -1.13, 9.98], [-5.65, 4.03, 9.91], [-5.03, 1.01, 10.33], [-8.52, 1.95, 10.32], [-5.65, 5.74, 10.5], [-2.91, -2.82, 10.49], [-8.55, 0.2, 10.87], [-5.03, 2.73, 10.85], [-5.88, -7.65, 11.78], [-7.54, 1.42, 11.76], [-4.3, -4.74, 11.78], [-4.71, -2.36, 11.82], [-5.9, 1.49, 11.76], [-3.64, -3.3, 11.82], [-4.93, 6.28, 11.81], [-5.01, 2.73, 12.68], [-8.55, 0.19, 12.69], [-2.9, -2.82, 13.14], [-5.61, 5.76, 13.15], [-8.55, 1.92, 13.2], [-5.0, 1.02, 13.21], [-5.62, 4.02, 13.67], [-2.91, -1.1, 13.67], [-7.15, 3.83, 14.57], [-4.61, 5.25, 14.57], [-1.37, -0.89, 14.57], [-6.82, 1.49, 14.57], [-3.79, -2.33, 14.57], [-5.73, 0.56, 14.57], [-7.89, 2.44, 14.57], [-2.91, -1.1, 15.47], [-5.62, 4.02, 15.48], [-5.0, 1.02, 15.93], [-8.55, 1.92, 15.95], [-5.61, 5.76, 16.0], [-2.9, -2.82, 16.01], [-8.55, 0.19, 16.46], [-5.01, 2.73, 16.47], [-4.21, 7.66, 17.37], [-7.55, 1.42, 17.37], [-4.3, -4.73, 17.37], [-4.72, -2.35, 17.37], [-5.9, 1.51, 17.37], [-3.63, -3.28, 17.37], [-4.95, 6.27, 17.37], [-5.01, 2.73, 18.27], [-8.55, 0.19, 18.28], [-2.9, -2.82, 18.73], [-5.61, 5.76, 18.74], [-8.55, 1.92, 18.79], [-5.0, 1.02, 18.81], [-5.62, 4.02, 19.26], [-2.91, -1.1, 19.27], [-2.94, -3.82, 20.15], [-4.6, 5.25, 20.19], [-1.36, -0.92, 20.16], [-6.73, 1.49, 20.14], [-3.8, -2.32, 20.15], [-5.68, 0.51, 20.18], [-7.83, 2.41, 20.13], [-2.89, -1.07, 21.09], [-5.63, 4.03, 21.05], [-4.95, 0.93, 21.56], [-8.54, 1.85, 21.43], [-5.61, 5.75, 21.61], [-2.95, -2.77, 21.55], [-8.58, 0.14, 22.0], [-5.04, 2.68, 21.96], [-0.07, 0.04, 22.93], [-7.53, 1.32, 22.85], [-4.38, -4.8, 22.84], [-4.86, -2.46, 23.5], [-5.92, 1.35, 22.84], [-3.72, -3.27, 22.81], [-5.03, 6.31, 23.03], [-5.46, 2.72, 23.61], [-7.13, 3.42, 23.61], [-1.62, -1.74, 24.41], [-6.45, 2.96, 24.95], [-6.67, 3.01, 35.71], [-4.46, -5.61, 34.43], [-6.67, 3.01, 32.79], [-4.46, -5.61, 31.3], [-6.67, 3.0, 29.84], [-4.47, -5.65, 28.19], [-6.65, 3.0, 27.04], [-8.43, 2.05, 24.97], [-5.51, -3.7, 35.71], [-7.5, -4.65, 34.43], [-5.51, -3.7, 32.79], [-7.51, -4.65, 31.3], [-5.52, -3.7, 29.79], [-7.5, -4.68, 28.16], [-5.5, -3.72, 26.87], [-1.97, 3.11, 24.74], [-4.56, -0.82, 35.71], [-6.56, -1.78, 34.43], [-4.57, -0.82, 32.79], [-6.56, -1.78, 31.3], [-4.57, -0.82, 29.75], [-6.57, -1.77, 28.19], [-4.56, -0.86, 26.65], [-6.46, -1.88, 24.95], [-7.61, 0.13, 35.71], [-9.61, -0.82, 34.43], [-7.62, 0.14, 32.79], [-9.61, -0.82, 31.3], [-7.63, 0.13, 29.74], [-9.62, -0.78, 28.13], [-7.57, 0.1, 26.62], [-3.84, 6.84, 25.03], [-6.45, -6.57, 35.71], [-2.57, 0.14, 34.43], [-6.45, -6.57, 32.79], [-2.58, 0.14, 31.3], [-6.45, -6.57, 29.71], [-2.57, 0.15, 28.15], [-0.63, 1.14, 26.53], [-2.92, 0.09, 24.6], [-8.55, -2.74, 35.71], [-4.68, 3.97, 34.43], [-8.56, -2.74, 32.79], [-4.68, 3.97, 31.3], [-8.56, -2.74, 29.76], [-4.65, 3.98, 28.26], [-8.53, -2.74, 26.74], [-4.65, 4.03, 25.24], [-1.52, -1.78, 35.71], [-3.52, -2.74, 34.43], [-1.52, -1.78, 32.79], [-3.52, -2.74, 31.3], [-1.52, -1.76, 29.77], [-3.52, -2.71, 28.26], [-1.56, -1.72, 26.76], [-3.48, -2.82, 25.11], [-3.62, 2.05, 35.71], [-5.62, 1.1, 34.43], [-3.63, 2.05, 32.79], [-5.62, 1.1, 31.3], [-3.61, 2.05, 29.74], [-5.59, 1.05, 28.22], [-3.6, 1.99, 26.62], [-5.56, 1.04, 25.08]], "relaxed_positions_A": [[-3.11, 0.16, 7.49], [-3.4, 1.67, 7.74], [-9.61, 0.52, 8.12], [-7.97, -1.32, 8.23], [-8.01, -3.77, 9.04], [-5.48, -2.45, 9.15], [-6.44, -1.01, 9.03], [-2.0, 1.21, 8.58], [-2.99, 5.29, 9.04], [-0.73, 0.47, 8.98], [-2.81, 2.49, 8.88], [-7.95, -1.13, 9.98], [-6.48, -3.64, 9.91], [-5.86, -6.65, 10.33], [-3.48, 1.95, 10.32], [-6.48, -1.93, 10.5], [-7.95, -2.82, 10.49], [-3.51, 0.2, 10.87], [-5.86, -4.94, 10.85], [-5.05, 0.01, 11.78], [-2.5, 1.42, 11.76], [-3.47, 2.93, 11.78], [-3.88, 5.31, 11.82], [-0.86, 1.49, 11.76], [-2.81, 4.37, 11.82], [-5.76, -1.38, 11.81], [-5.84, -4.93, 12.68], [-3.51, 0.19, 12.69], [-7.94, -2.82, 13.14], [-6.44, -1.91, 13.15], [-3.51, 1.92, 13.2], [-5.83, -6.65, 13.21], [-6.45, -3.64, 13.67], [-7.95, -1.1, 13.67], [-2.11, 3.83, 14.57], [-5.44, -2.41, 14.57], [-6.41, -0.89, 14.57], [-1.78, 1.49, 14.57], [-2.96, 5.34, 14.57], [-0.69, 0.56, 14.57], [-2.85, 2.44, 14.57], [-7.95, -1.1, 15.47], [-6.45, -3.64, 15.48], [-5.83, -6.65, 15.93], [-3.51, 1.92, 15.95], [-6.44, -1.91, 16.0], [-7.94, -2.82, 16.01], [-3.51, 0.19, 16.46], [-5.84, -4.93, 16.47], [-5.04, -0.0, 17.37], [-2.51, 1.42, 17.37], [-3.47, 2.94, 17.37], [-3.89, 5.32, 17.37], [-0.86, 1.51, 17.37], [-2.8, 4.39, 17.37], [-5.78, -1.4, 17.37], [-5.84, -4.93, 18.27], [-3.51, 0.19, 18.28], [-7.94, -2.82, 18.73], [-6.44, -1.91, 18.74], [-3.51, 1.92, 18.79], [-5.83, -6.65, 18.81], [-6.45, -3.64, 19.26], [-7.95, -1.1, 19.27], [-2.11, 3.83, 20.17], [-5.45, -2.4, 20.18], [-6.42, -0.91, 20.18], [-1.8, 1.46, 20.17], [-2.96, 5.33, 20.18], [-0.71, 0.53, 20.11], [-2.86, 2.42, 20.2], [-7.96, -1.14, 21.07], [-6.45, -3.63, 21.05], [-5.85, -6.69, 21.43], [-3.53, 1.93, 21.6], [-6.45, -1.9, 21.64], [-7.94, -2.83, 21.63], [-3.49, 0.19, 22.18], [-5.86, -4.99, 21.89], [-4.99, -0.05, 23.1], [-2.46, 1.47, 22.98], [-3.61, 3.01, 23.08], [-4.09, 5.13, 23.52], [-0.89, 1.49, 22.76], [-2.82, 4.39, 22.94], [-5.78, -1.4, 22.99], [-5.92, -5.16, 23.63], [-8.52, -2.62, 24.46], [-8.46, 0.21, 23.8], [-5.71, -3.96, 24.8], [-8.15, 0.16, 7.49], [-8.44, 1.67, 7.74], [-4.57, 0.52, 8.12], [-2.93, -1.32, 8.23], [-2.97, -3.77, 9.04], [-4.65, 5.21, 9.15], [-1.4, -1.01, 9.03], [-7.04, 1.21, 8.58], [-3.82, -2.38, 9.04], [-5.77, 0.47, 8.98], [-7.85, 2.49, 8.88], [-2.91, -1.13, 9.98], [-5.65, 4.03, 9.91], [-5.03, 1.01, 10.33], [-8.52, 1.95, 10.32], [-5.65, 5.74, 10.5], [-2.91, -2.82, 10.49], [-8.55, 0.2, 10.87], [-5.03, 2.73, 10.85], [-5.88, -7.65, 11.78], [-7.54, 1.42, 11.76], [-4.3, -4.74, 11.78], [-4.71, -2.36, 11.82], [-5.9, 1.49, 11.76], [-3.64, -3.3, 11.82], [-4.93, 6.28, 11.81], [-5.01, 2.73, 12.68], [-8.55, 0.19, 12.69], [-2.9, -2.82, 13.14], [-5.61, 5.76, 13.15], [-8.55, 1.92, 13.2], [-5.0, 1.02, 13.21], [-5.62, 4.02, 13.67], [-2.91, -1.1, 13.67], [-7.15, 3.83, 14.57], [-4.61, 5.25, 14.57], [-1.37, -0.89, 14.57], [-6.82, 1.49, 14.57], [-3.79, -2.33, 14.57], [-5.73, 0.56, 14.57], [-7.89, 2.44, 14.57], [-2.91, -1.1, 15.47], [-5.62, 4.02, 15.48], [-5.0, 1.02, 15.93], [-8.55, 1.92, 15.95], [-5.61, 5.76, 16.0], [-2.9, -2.82, 16.01], [-8.55, 0.19, 16.46], [-5.01, 2.73, 16.47], [-4.21, 7.66, 17.37], [-7.55, 1.42, 17.37], [-4.3, -4.73, 17.37], [-4.72, -2.35, 17.37], [-5.9, 1.51, 17.37], [-3.63, -3.28, 17.37], [-4.95, 6.27, 17.37], [-5.01, 2.73, 18.27], [-8.55, 0.19, 18.28], [-2.9, -2.82, 18.73], [-5.61, 5.76, 18.74], [-8.55, 1.92, 18.79], [-5.0, 1.02, 18.81], [-5.62, 4.02, 19.26], [-2.91, -1.1, 19.27], [-2.94, -3.83, 20.16], [-4.61, 5.25, 20.19], [-1.37, -0.91, 20.17], [-6.78, 1.47, 20.16], [-3.8, -2.31, 20.16], [-5.7, 0.53, 20.17], [-7.85, 2.42, 20.13], [-2.89, -1.07, 21.1], [-5.63, 4.03, 21.06], [-4.98, 0.94, 21.55], [-8.55, 1.85, 21.45], [-5.61, 5.76, 21.63], [-2.93, -2.78, 21.57], [-8.6, 0.14, 22.01], [-5.04, 2.69, 21.97], [-0.06, 0.04, 22.97], [-7.55, 1.33, 22.85], [-4.42, -4.78, 22.83], [-4.77, -2.34, 23.54], [-5.94, 1.36, 22.84], [-3.71, -3.25, 22.84], [-5.04, 6.28, 23.09], [-5.46, 2.69, 23.63], [-7.18, 3.38, 23.63], [-1.71, -1.69, 24.44], [-6.45, 2.93, 24.96], [-6.65, 2.95, 35.75], [-4.44, -5.67, 34.47], [-6.66, 2.95, 32.83], [-4.44, -5.67, 31.34], [-6.65, 2.94, 29.88], [-4.45, -5.71, 28.25], [-6.67, 2.94, 27.06], [-8.46, 2.03, 25.02], [-5.49, -3.76, 35.75], [-7.49, -4.72, 34.47], [-5.49, -3.76, 32.83], [-7.49, -4.72, 31.34], [-5.5, -3.76, 29.84], [-7.5, -4.74, 28.21], [-5.49, -3.75, 26.96], [-1.94, 3.09, 24.76], [-4.55, -0.88, 35.75], [-6.54, -1.84, 34.47], [-4.55, -0.88, 32.83], [-6.55, -1.84, 31.34], [-4.55, -0.87, 29.77], [-6.57, -1.83, 28.24], [-4.57, -0.91, 26.64], [-6.45, -1.97, 25.0], [-7.59, 0.07, 35.75], [-9.59, -0.88, 34.47], [-7.6, 0.08, 32.83], [-9.59, -0.88, 31.34], [-7.61, 0.06, 29.76], [-9.6, -0.85, 28.18], [-7.54, 0.04, 26.62], [-3.83, 6.8, 25.06], [-6.43, -6.63, 35.75], [-2.55, 0.08, 34.47], [-6.43, -6.63, 32.83], [-2.56, 0.08, 31.34], [-6.43, -6.63, 29.75], [-2.58, 0.1, 28.18], [-0.63, 1.06, 26.65], [-2.85, 0.12, 24.66], [-8.53, -2.8, 35.75], [-4.66, 3.91, 34.47], [-8.54, -2.8, 32.83], [-4.66, 3.91, 31.34], [-8.55, -2.79, 29.79], [-4.64, 3.92, 28.3], [-8.54, -2.79, 26.79], [-4.63, 3.97, 25.25], [-1.5, -1.84, 35.75], [-3.5, -2.8, 34.47], [-1.5, -1.84, 32.83], [-3.5, -2.8, 31.34], [-1.5, -1.82, 29.8], [-3.51, -2.77, 28.3], [-1.57, -1.8, 26.81], [-3.45, -2.84, 25.15], [-3.6, 1.99, 35.75], [-5.6, 1.03, 34.47], [-3.61, 1.99, 32.83], [-5.6, 1.03, 31.34], [-3.6, 1.99, 29.78], [-5.58, 0.98, 28.24], [-3.65, 1.94, 26.66], [-5.56, 1.01, 25.1]], "largest_force_eV_per_A": 0.071}, "notes_on_the_results": {"warnings": ["Alone, the slab of B₄C has states deep in its gap, as a face that isn't fully reconstructed does. Its bare levels, the dipole and the work may therefore be far from a real surface's, and so may the line-up where the crystals hardly bond.", "The joined cell has rearranged, moving an atom of B in B₄C by 3.0 Å, and another search could end elsewhere.", "The crystals have begun to react or mix, and the values include that. These atoms have lost at least half of their shortest bonds to their own crystal, and are bonded to the other: 2 B of B₄C (from B to Tc).", "The comparison with measurements ranked the pairs of endings by their works of separation less the learned potential's costs of cutting their faces, and wasn't repeated with this ranking."], "why_null": "Values of other_endings that aren't known to be sound are left out."}, "run_times": ["structure search with the learned potential PET-MAD and D3 (244 atoms): 1,238 s on 16 vCPUs (AMD EPYC).", "r²SCAN+rVV10 potentials and edges of a bulk crystal in our DFT code (15 atoms): 5 s on 16 vCPUs (AMD EPYC).", "HSE06 band edges of a bulk crystal in our DFT code (15 atoms): 6 s on 16 vCPUs (AMD EPYC).", "r²SCAN+rVV10 relaxation of a slab in our DFT code, 6 runs (64 to 244 atoms): 171 to 2,205 s each on 16 vCPUs (Intel Xeon).", "r²SCAN+rVV10 single point of a slab in our DFT code, 5 runs (64 to 244 atoms): 148 to 821 s each on 16 vCPUs (Intel Xeon).", "r²SCAN+rVV10 single points of two or three slabs that differ in their far faces, for the ranking, in our DFT code (90 atoms): 54 s on 16 vCPUs (Intel Xeon).", "HSE06 band edges of B₄C, at listed points and over the zone, in our DFT code (15 atoms): 14 s on 16 vCPUs (AMD EPYC)."]}